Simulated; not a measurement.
{"property": "local vibrational modes of a defect", "host": "zinc-blende ZnTe", "formula": "ZnTe", "defect": "Al on a site of Zn paired with a vacancy of Te", "symbol": "Al_Zn–v_Te", "charge": "+1", "space_group_of_the_host": "F-43m", "series": ["Local modes of Al on a site of Zn paired with another defect, in zinc-blende ZnTe", "Local modes of Al_Zn–v_Te in zinc-blende ZnTe, by charge", "Local modes of Al_Zn–v_Te(+1) across hosts"], "method": "Every value is calculated by DFT, and not measured, in the plane-wave PAW program VASP 6.6.1, and is in the meta-GGA r²SCAN unless it's under another method's name. The cell has 64 sites, on the lattice of r²SCAN in our DFT code, with a shifted 2×2×2 k-mesh, a cutoff of 500 eV and the PAW files Al, Te_GW and Zn_GW. Its charge has a uniform background, and its forces no correction for that. Each run began with a rough one in PBEsol, from neutral atoms, whose mismatch in charge can set off a BRMIX warning there. The form and spin that it starts from were the lowest at this charge in HSE06, in a search of many sites, shapes and spins in our DFT code, on an earlier build, in which this charge is stable for some Fermi levels. That leaves out states whose carrier spreads into the host's bands. Such a search misses a lower form in about 4% of cases. r²SCAN relaxed that start, and moved the light atom (Al#1) by ±0.02 Å along three axes. The other force constants began as the perfect supercell's in r²SCAN, with guessed springs for new bonds. Those that a local mode needs were then calculated, by further moves along it, until at least 95% of it lay along calculated moves. That analysis is by our own code. To compare methods, r²SCAN, the screened hybrid HSE06 and the GGAs PBEsol and RPBE were each set to relax the defect in a cell of 64 sites with one k-point, and to move it there along the highest of those modes, up to three (only the highest of a degenerate set), allowing for a small change in their shape. All keep that one lattice. Each method's own would change its values. There is no dispersion term, spin–orbit coupling, temperature or zero-point expansion of the lattice.", "lab_check": "For modes of heavier atoms, r²SCAN passed a check against 45 measured lines in semiconductors, with none in an oxide. It found no mode for one. Its harmonic values of the rest were 2.0% off on average and 9% at worst, and its changes between defects in one host were 8% off, with the right sign in 269 of the 270 that were over 3%. HSE06 was about 2% off, and PBEsol and RPBE 3 to 4% too low. Over both H and heavier atoms, 45 isotope shifts were 4.6% off. Most of the measured lines were read in abstracts, reviews and tables, and no mode in a gap of the host's bands was among them.", "known_error": "No larger cell was tried in this host. In silicon, a cell of this size with this k-mesh mostly gave wavenumbers up to 3% lower than one of 216 sites, and another structure for H beside Pt or Ag. Harder PAW files at 950 eV changed 115 defects' modes by 0.5% on average and 7% at most. Moving every atom changed three defects' by at most 0.2%. A mode near a band's edge can count as local in one cell and not in another, and one can be missed if it's weakly localised, above all in a gap, or if it lies mostly on a displaced neighbour. Under 1,000 cm⁻¹ HSE06's values, which come from its forces, are now and then rough. ", "definitions": "A local mode here lies outside the perfect crystal's phonon bands (over 1% above their top, or in a gap and 2.5% clear of them), and has at least 30% of its kinetic energy on the light atoms and their neighbours. The defect's other atoms may have modes of their own, which are given apart, and only where they were calculated and lie over 2% above the bands. The point group is that of the atoms within about 3 Å of the defect, to 0.05 Å. Modes that it makes degenerate are given as one, at their mean, since the cell's shape and its k-points can split them, and can lower the point group too. Wavenumbers are harmonic unless they're called anharmonic, and are for each element's commonest isotope. Whether a mode shows in infrared absorption or Raman scattering isn't calculated. A light atom's force constants and own wavenumbers are with every other atom held, along its three principal axes, and aren't lines of a spectrum. Its quartiles are those of the wavenumbers among which its kinetic energy along that axis is shared once all atoms move. Inside the host's bands these are rough, since they rest mostly on the perfect crystal's force constants, and are no sharp lines. A small v is a vacancy.", "notes": ["In the search r²SCAN preferred a somewhat different structure, so in r²SCAN this one may be metastable."], "structure_in_r²SCAN": {"shape": "One Zn lies between the sites, with 1 Al at 2.60 Å and 2 Te at 2.72 Å. One Al lies 0.52 Å from a 4-fold site of Zn, with 1 Zn at 2.60 Å and 3 Te at 2.70 to 2.81 Å. A 4-fold site of Te is empty, 1.94 Å from the Zn and 2.28 Å from the Al. A 4-fold site of Zn is empty, 1.23 Å from the Zn and 3.81 Å from the Al. The two empty sites are 2.65 Å apart. Those two atoms are 2.60 Å apart.", "point_group": "Cs", "atoms_Å": {"Al#1": "0.000 0.000 0.000", "Zn#2": "1.834 0.115 -1.834", "Te#3": "1.167 1.517 1.899", "Te#4": "-1.899 1.517 -1.167", "Te#5": "-1.686 -1.481 1.686", "Zn#6": "3.055 -3.478 0.699", "Zn#7": "-0.699 -3.477 -3.055", "Te#8": "4.128 1.414 -1.151", "Te#9": "1.151 1.414 -4.128"}, "largest_force_left_eV/Å": 0.004}, "electrons_in_r²SCAN": {"net_spin_μB": 0, "least_gap_within_one_spin_at_the_k_point_eV": 1.96, "energies_of_other_net_spins_above_it_unrelaxed_with_64_sites_and_one_k_point_eV": {"2 μB": 2.1}}, "top_of_the_host's_phonon_bands_in_r²SCAN": "204 cm⁻¹, from the force constants of a perfect cell of 216 sites. Those lack the long-range field of the longest longitudinal optical waves, which may lie higher, or in a gap. Without that field a gap among the optical bands can also close, and a mode in it then isn't listed.", "local_modes": [{"r²SCAN_wavenumber_cm⁻¹": 280, "degeneracy": 1, "lies": "38% above the host's phonon bands", "shares_of_its_kinetic_energy": {"Al#1": 0.82, "Zn#2": 0.13}, "moves_for_a_longest_of_1": {"Al#1": "-0.70 0.09 0.70", "Zn#2": "0.18 0.05 -0.18", "Te#5": "0.04 0.01 -0.04"}, "changes_of_bonds_with_those_moves": {"Al#1–Zn#2": 1.25, "Al#1–Te#4": -0.28, "Al#1–Te#3": -0.28, "Al#1–Te#5": -0.86}, "direction_of_Al#1's_move": "5° from a ⟨110⟩ direction", "by_method_with_64_sites_and_one_k_point_cm⁻¹": {"r²SCAN": 278, "HSE06": 277, "PBEsol": 266, "RPBE": 264}, "methods'_range_as_%_of_their_mean": 5.0}, {"r²SCAN_wavenumber_cm⁻¹": 273, "degeneracy": 1, "lies": "34% above the host's phonon bands", "shares_of_its_kinetic_energy": {"Al#1": 0.87, "Te#3": 0.05, "Te#4": 0.05}, "moves_for_a_longest_of_1": {"Al#1": "-0.71 0.00 -0.71", "Te#3": "0.04 0.05 0.09", "Te#4": "0.09 -0.05 0.04"}, "changes_of_bonds_with_those_moves": {"Al#1–Te#4": -0.91, "Al#1–Te#3": 0.92}, "direction_of_Al#1's_move": "0° from a ⟨110⟩ direction", "by_method_with_64_sites_and_one_k_point_cm⁻¹": {"r²SCAN": 273, "HSE06": 273, "PBEsol": 262, "RPBE": 261}, "methods'_range_as_%_of_their_mean": 4.7}, {"r²SCAN_wavenumber_cm⁻¹": 237, "degeneracy": 1, "lies": "17% above the host's phonon bands", "shares_of_its_kinetic_energy": {"Al#1": 0.82, "Te#4": 0.05, "Te#3": 0.05}, "moves_for_a_longest_of_1": {"Al#1": "0.08 0.99 -0.08", "Te#3": "-0.02 -0.08 -0.07", "Te#4": "0.07 -0.08 0.02", "Te#5": "-0.03 -0.05 0.03"}, "changes_of_bonds_with_those_moves": {"Al#1–Zn#2": -0.17, "Al#1–Te#4": -0.65, "Al#1–Te#3": -0.64, "Al#1–Te#5": 0.68}, "direction_of_Al#1's_move": "6° from a ⟨100⟩ direction", "by_method_with_64_sites_and_one_k_point_cm⁻¹": {"r²SCAN": 236, "HSE06": 239, "PBEsol": 226, "RPBE": 230}, "methods'_range_as_%_of_their_mean": 5.6}, {"r²SCAN_wavenumber_cm⁻¹": 146, "degeneracy": 1, "lies": "in the gap between the host's phonon bands, from 142 to 164 cm⁻¹", "motion": "It's mostly a motion of other atoms, with under a tenth of its kinetic energy on Al#1.", "shares_of_its_kinetic_energy": {"Zn#2": 0.4, "Te#8": 0.15, "Te#9": 0.15}, "moves_for_a_longest_of_1": {"Al#1": "0.05 0.00 0.05", "Zn#2": "-0.71 0.00 -0.71", "Te#3": "-0.09 -0.02 0.10", "Te#4": "0.09 0.03 -0.10", "Te#5": "0.07 0.00 0.07", "Te#8": "0.35 0.22 0.09", "Te#9": "0.09 -0.21 0.35"}}], "light_atoms_in_r²SCAN": [{"atom": "Al#1", "neighbours_Å": {"Zn#2": 2.596, "Te#4": 2.696, "Te#3": 2.696, "Te#5": 2.807}, "principal_axes": [{"axis": "-0.73 0.00 -0.69", "force_constant_eV/Å²": 6.55, "own_wavenumber_cm⁻¹": 257, "quartiles_cm⁻¹": [270, 270, 270]}, {"axis": "-0.69 0.04 0.73", "force_constant_eV/Å²": 6.52, "own_wavenumber_cm⁻¹": 256, "quartiles_cm⁻¹": [280, 280, 280]}, {"axis": "0.02 1.00 -0.03", "force_constant_eV/Å²": 4.8, "own_wavenumber_cm⁻¹": 220, "quartiles_cm⁻¹": [240, 240, 240]}]}], "bonds_by_method_with_64_sites_and_one_k_point_Å": {"Al#1–Zn#2": {"r²SCAN": 2.607, "HSE06": 2.646, "PBEsol": 2.621, "RPBE": 2.673}}, "host_crystal": {"primitive_cell_Å": ["3.0570 -3.0570 0.0000", "-3.0570 0.0000 -3.0570", "3.0570 3.0570 0.0000"], "supercell_matrices": {"64 sites": [[-2, -4, -2], [-2, 0, 2], [-2, 0, -2]]}}, "run_times": ["r²SCAN relaxation, force constants and local modes, in VASP, in the small cell, on a 2×2×2 k-mesh (63 atoms): 9,414 s on 32 vCPUs (Intel Xeon).", "r²SCAN relaxation and displacements, in VASP, in the small cell (63 atoms): 1,808 s on 16 vCPUs (AMD EPYC).", "HSE06 relaxation and displacements, in VASP, in the small cell (63 atoms): 3,465 s on 32 vCPUs (AMD EPYC).", "PBEsol relaxation and displacements, in VASP, in the small cell (63 atoms): 541 s on 16 vCPUs (Intel Xeon).", "RPBE relaxation and displacements, in VASP, in the small cell (63 atoms): 1,000 s on 16 vCPUs (AMD EPYC).", "r²SCAN single point at another spin, in VASP, in the small cell (63 atoms): 204 s on 32 vCPUs (Intel Xeon)."]}